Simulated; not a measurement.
{"material": "P6₃/mmc Tm(10-10) on Cmcm Gd₃NbO₇(010)", "family": "metals on semiconductors and insulators", "design": {"substrate": "Gd3NbO7", "film": "Tm", "fit": 1}, "method": "One abrupt interface between two stoichiometric slabs in vacuum, at 0 K, with the film strained to the substrate. Indices are on the axes of each space group's standard setting. Each crystal was relaxed beforehand in r²SCAN+rVV10 in VASP. The learned potential PET-MAD ranked its faces and endings, and with D3 chose the arrangement, and but for magnetic metals and some other magnets set the film's thinning and inner displacements and each slab's far face, which DFT holds as they are. r²SCAN+rVV10 in our DFT code (PAW, 480 eV, dipole correction) relaxed up to 6 Å on each side of the interface, and the same atoms of each slab alone, for up to three pairs of endings. The values are those of the pair with the highest work of separation less the cost of its two cuts, which is the potential's less what the bare slabs gain in DFT. Band edges are those of the unstrained bulk crystals in HSE06, plus any spin–orbit shift from r²SCAN in VASP, lined up by the atoms' potentials in each slab's middle, and followed to the interface along any field there.", "check_against_measurements": {"summary": "The barriers were compared with published measurements on 249 pairs, whatever face was measured and with a pair's two barriers related by its measured gap, and were 0.45 eV off for electrons and 0.53 for holes (root mean square), with the largest misses on wide gaps. Their differences between two substrates under one metal beat predicting none, though for electrons only narrowly without the gaps of over 5 eV, but those between two metals on one substrate didn't: they were 0.44 eV off against 0.38, though 70% of those measured at 0.2 eV or more had the right sign. The works were compared with those of 62 pairs, mostly from liquid drops on ceramics or glass and then raised by 28% (the median by which the solid metals' calculated surface energies exceed their liquids' measured surface tensions), and were 0.76 J/m² too high on average, most of all on nitrides, SiC and diamond, and their differences were worse than predicting none (1.04 against 0.54 J/m²). The dipole is unchecked. Where two metals' barriers were calculated to differ by 0.65 eV or more, the measured difference was typically a third of that, so a ranking of metals is the calculation's, and may not hold in real contacts. The 25 electron barriers that were calculated at 0.6 eV or less, with 1.5 eV or more for holes, were 0.5 eV too low on average. About a fifth of the library was added after this comparison: most of its magnets, ordered alloys and semimetals, every crystal of over 24 atoms, and those with Pr, Nd or a noble gas. Eleven electron barriers with those metals, seven of them Cr's, were then 0.77 eV off, or 0.43 without Cr on BN, which was 2.2 eV too low. Three more were stopped unfinished.", "properties": {"electron barrier": {"bar": "missed, with an error in a change of substrate of 0.63 eV, against a bar of 0.40 and 1.31 for predicting no change", "least_change_taken_as_resolved": "0.65 eV"}, "hole barrier": {"bar": "missed, with an error in a change of substrate of 0.80 eV, against a bar of 0.40 and 1.71 for predicting no change", "least_change_taken_as_resolved": "0.8 eV"}}, "failed": {"a barrier's change between two metals on one substrate": "an error of 0.44 eV, against a bar of 0.40 and 0.38 for predicting no change", "work of separation": "an error in a change of 1.04 J/m², against a bar of 0.45 and 0.54 for predicting no change"}}, "known_limit": "Against measurements of liquid metals on crystals with a gap, this method's works of separation did worse than predicting no change. They are those of ideal, clean faces, and can be many times the measured ones, above all on diamond, SiC and nitrides. Where our DFT code holds a lanthanide's 4f shell in the core, it uses pslibrary's PAW files with an added f projector. That projector was set by agreement with VASP, so a repeat in VASP isn't wholly independent.", "warnings": ["The 4f electrons of Gd and Tm are held in the core, as for a trivalent atom, by pslibrary's PAW files with an added f projector that was set by agreement with VASP.", "Nothing tests how far the two crystals would react in time, or whether this interface could be grown. Other faces, endings or oxygen contents can give very different values."], "caution": "Some of these results are doubtful; see the notes after them.", "substrate": {"formula": "Gd3NbO7", "space_group": "Cmcm", "lattice_lengths_A": [7.429, 10.543, 7.512], "face": "(010)", "cells_in_the_ending": 1, "outer_planes_before_relaxing": "O, Gd₂ at 1.4 Å, O₅ at 2.5 Å (the cut goes through a plane of O₆, and leaves it partly filled, with O)", "on_the_relaxed_bare_face": "each element's outermost atom lies at a depth of 0.0 Å for O, 1.3 Å for Gd and 3.6 Å for Nb", "hse06_gap_eV": 4.26, "r2scan_rvv10_gap_without_spin_orbit_coupling_eV": 3.24, "spin_orbit_coupling_included": true, "bare_ionisation_energy_eV": 6.91, "bare_electron_affinity_eV": 2.65}, "film": {"formula": "Tm", "space_group": "P6_3/mmc", "lattice_lengths_A": [3.548, 3.548, 5.491], "face": "(10-10)", "cells_in_the_ending": 1, "outer_planes_before_relaxing": "Tm, Tm at 1.0 Å", "note": "The lattice lengths are the unstrained crystal's, and the bare levels the strained film's.", "bare_work_function_eV": 3.54}, "fit": "6 cells of Tm(10-10) on 2 of Gd₃NbO₇(010), with [0001] along [10-1], in 111.6 Å² and 224 atoms; the film is strained by −0.6% and −3.9% in the plane and +1.5% along its normal", "values": {"electron_barrier_eV": 0.52, "hole_barrier_eV": 3.74, "work_of_separation_J_per_m2": 2.55, "shortest_distance_across_A": 2.07, "interface_dipole_eV": 0.37}, "standard_errors": {}, "definitions": {"electron_barrier_eV": "The substrate's conduction edge less the Fermi level.", "hole_barrier_eV": "The Fermi level less the substrate's valence edge.", "work_of_separation_J_per_m2": "The energy to part the interface into two relaxed slabs, with the film still strained.", "shortest_distance_across_A": "The shortest distance between an atom of the substrate and one of the film.", "interface_dipole_eV": "How far joining raises the film's levels against the substrate's, from where a common vacuum level puts them."}, "search": ["the learned potential PET-MAD, with D3's dispersion, relaxed 32 placings, and has a work of separation of 2.54 J/m² for this one", "Gd₃NbO₇ ends, before relaxing and in one cell of its face, in O, Gd₂ at 1.4 Å, O₅ at 2.5 Å (the cut goes through a plane of O₆, and leaves it partly filled, with O)", "Tm ends, before relaxing and in one cell of its face, in Tm, Tm at 1.0 Å", "the potential has no spin, and was given Y in place of Gd and Y in place of Tm"], "other_endings": [], "bonding": "shortest distance across 2.07 Å (Tm–O, the film's atom first); contacts within 1.17 times their covalent radii and 0.7 Å of both atoms' shortest: Tm–O 12.5 per nm² at 2.07–2.41 Å, Tm–Gd 2.7 per nm² at 3.40–4.21 Å", "structure": {"cell_A": [[7.429, 7.512, 0.0], [-7.429, 7.512, 0.0], [0.0, 0.0, 48.0]], "symbols": "O Gd Gd O O O O O O Gd Gd Nb Nb O O O O O O O Gd Gd Gd Gd O O O O O O O Gd Gd Nb Nb O O O O O O O Gd Gd Gd Gd O O O O O O O Gd Gd Nb Nb O O O O O O O Gd Gd Gd Gd O O O O O O O Gd Gd Nb Nb O O O O O O Gd Gd O O Gd Gd O O O O O O Gd Gd Nb Nb O O O O O O O Gd Gd Gd Gd O O O O O O O Gd Gd Nb Nb O O O O O O O Gd Gd Gd Gd O O O O O O O Gd Gd Nb Nb O O O O O O O Gd Gd Gd Gd O O O O O O O Gd Gd Nb Nb O O O O O O Gd Gd O Tm Tm Tm Tm Tm Tm Tm Tm Tm Tm Tm Tm Tm Tm Tm Tm Tm Tm Tm Tm Tm Tm Tm Tm Tm Tm Tm Tm Tm Tm Tm Tm Tm Tm Tm Tm Tm Tm Tm Tm Tm Tm Tm Tm Tm Tm Tm Tm", "substrate_atoms": 176, "positions_from_the_learned_potential_A": [[-0.09, 5.63, 6.74], [-1.67, 13.16, 8.07], [1.55, 5.61, 8.0], [3.64, 5.62, 8.77], [-1.64, 7.66, 9.1], [-1.62, 11.15, 9.06], [-5.89, 7.63, 9.0], [1.53, 3.6, 9.02], [-0.03, 5.63, 9.65], [3.73, 3.89, 10.32], [-3.97, 7.41, 10.27], [-0.01, 3.69, 10.18], [7.36, 7.58, 10.2], [-0.0, 1.88, 10.96], [1.55, 7.33, 11.56], [1.43, 4.0, 11.59], [6.2, 7.24, 11.71], [-1.46, 11.48, 11.61], [-3.71, 9.39, 11.37], [3.73, 5.66, 11.63], [1.72, 1.89, 12.66], [-1.72, 9.38, 12.66], [1.94, 5.66, 13.02], [5.48, 5.61, 13.05], [0.0, 1.88, 14.04], [-0.0, 5.63, 14.11], [-5.17, 7.75, 14.17], [2.26, 3.52, 14.17], [-2.26, 7.75, 14.17], [-2.26, 11.03, 14.17], [3.71, 5.63, 14.77], [-0.0, 3.76, 15.47], [7.43, 7.51, 15.47], [3.71, 3.76, 15.47], [-3.71, 7.51, 15.47], [-3.71, 9.39, 16.17], [5.17, 7.27, 16.78], [-2.26, 11.51, 16.78], [2.26, 7.27, 16.78], [2.26, 3.99, 16.78], [0.0, 1.88, 16.84], [-0.0, 5.63, 16.9], [-1.99, 9.39, 17.92], [-5.44, 9.39, 17.92], [-1.72, 13.15, 18.3], [1.72, 5.63, 18.3], [-3.71, 9.39, 19.31], [3.71, 5.63, 19.38], [-1.46, 7.75, 19.44], [-1.46, 11.03, 19.44], [-5.97, 7.75, 19.44], [1.46, 3.52, 19.44], [-0.0, 5.63, 20.05], [3.71, 3.76, 20.74], [-3.71, 7.51, 20.74], [-0.0, 3.76, 20.74], [7.43, 7.51, 20.74], [0.0, 1.88, 21.44], [1.46, 7.27, 22.05], [1.46, 3.99, 22.05], [5.97, 7.27, 22.05], [-1.46, 11.51, 22.05], [-3.71, 9.39, 22.11], [3.71, 5.63, 22.18], [1.76, 1.91, 23.1], [-1.76, 9.42, 23.12], [1.99, 5.64, 23.5], [5.44, 5.63, 23.5], [0.02, 1.84, 24.45], [-0.01, 5.62, 24.75], [-5.07, 7.79, 24.57], [2.22, 3.52, 24.71], [-2.21, 7.77, 24.67], [-2.22, 11.04, 24.71], [3.72, 5.63, 25.0], [0.13, 3.61, 25.73], [7.29, 7.64, 25.82], [3.72, 3.94, 26.05], [-3.71, 7.58, 25.87], [-3.73, 9.4, 26.76], [5.48, 7.32, 27.31], [-1.93, 11.45, 27.24], [1.93, 7.38, 27.3], [1.89, 3.91, 27.24], [-0.08, 1.94, 27.24], [-1.9, 9.34, 28.14], [-5.56, 9.35, 28.2], [-5.9, 7.65, 30.0], [-0.09, 13.15, 6.74], [-1.67, 5.65, 8.07], [1.55, 13.12, 8.0], [-3.79, 5.62, 8.77], [5.79, 7.66, 9.1], [-1.62, 3.64, 9.06], [1.54, 7.63, 9.0], [1.53, 11.12, 9.02], [-0.03, 13.15, 9.65], [-3.7, 3.89, 10.32], [3.46, 7.41, 10.27], [-0.01, 11.2, 10.18], [-0.07, 7.58, 10.2], [-0.0, 9.4, 10.96], [-5.88, 7.33, 11.56], [1.43, 11.51, 11.59], [-1.23, 7.24, 11.71], [-1.46, 3.97, 11.61], [3.72, 9.39, 11.37], [-3.7, 5.66, 11.63], [1.72, 9.4, 12.66], [-1.72, 1.87, 12.66], [-5.49, 5.66, 13.02], [-1.95, 5.61, 13.05], [-0.0, 9.39, 14.04], [-0.0, 13.15, 14.11], [2.26, 7.75, 14.17], [2.26, 11.03, 14.17], [5.17, 7.75, 14.17], [-2.26, 3.52, 14.17], [-3.71, 5.63, 14.77], [-0.0, 11.27, 15.47], [-0.0, 7.51, 15.47], [3.71, 11.27, 15.47], [3.71, 7.51, 15.47], [3.71, 9.39, 16.17], [-2.26, 7.27, 16.78], [-2.26, 3.99, 16.78], [-5.17, 7.27, 16.78], [2.26, 11.51, 16.78], [-0.0, 9.39, 16.84], [-0.0, 13.15, 16.9], [5.44, 9.39, 17.92], [1.99, 9.39, 17.92], [-1.72, 5.63, 18.3], [1.72, 13.15, 18.3], [3.71, 9.39, 19.31], [-3.71, 5.63, 19.38], [5.97, 7.75, 19.44], [-1.46, 3.52, 19.44], [1.46, 7.75, 19.44], [1.46, 11.03, 19.44], [-0.0, 13.15, 20.05], [3.71, 11.27, 20.74], [3.71, 7.51, 20.74], [-0.0, 11.27, 20.74], [-0.0, 7.51, 20.74], [-0.0, 9.39, 21.44], [-5.97, 7.27, 22.05], [1.46, 11.51, 22.05], [-1.46, 7.27, 22.05], [-1.46, 3.99, 22.05], [3.71, 9.39, 22.11], [-3.71, 5.63, 22.18], [1.76, 9.35, 23.12], [-1.77, 1.84, 23.14], [-5.44, 5.64, 23.52], [-1.99, 5.63, 23.52], [0.0, 9.39, 24.43], [0.02, 13.17, 24.75], [2.22, 7.73, 24.73], [2.23, 11.0, 24.7], [5.18, 7.75, 24.74], [-2.22, 3.47, 24.76], [-3.72, 5.62, 25.31], [-0.04, 11.14, 25.76], [0.05, 7.65, 25.78], [3.69, 11.22, 25.94], [3.69, 7.32, 26.07], [3.66, 9.36, 26.75], [-1.91, 7.27, 27.22], [-2.28, 4.05, 27.44], [-5.57, 7.36, 27.1], [2.04, 11.5, 27.32], [0.01, 9.41, 27.17], [5.41, 9.44, 28.24], [1.85, 9.45, 28.35], [3.65, 9.47, 29.74], [-2.36, 9.75, 41.26], [-5.46, 9.13, 40.05], [-1.12, 8.5, 38.08], [-4.22, 7.87, 36.94], [-2.31, 9.75, 34.63], [-5.42, 9.13, 33.81], [0.17, 7.3, 31.48], [-5.54, 5.78, 28.53], [1.36, 13.51, 41.26], [-1.74, 12.88, 40.05], [2.59, 12.25, 38.08], [-0.5, 11.63, 36.94], [1.36, 13.5, 34.97], [-1.79, 12.98, 33.54], [3.74, 11.03, 31.33], [-1.18, 10.53, 31.3], [0.12, 7.25, 41.26], [-2.98, 6.62, 40.05], [1.36, 5.99, 38.08], [-1.74, 5.37, 36.94], [0.03, 7.19, 34.92], [-3.0, 6.45, 33.57], [2.84, 4.16, 31.52], [-1.94, 5.76, 28.71], [3.84, 11.0, 41.26], [0.74, 10.38, 40.05], [5.07, 9.75, 38.08], [1.98, 9.13, 36.94], [3.96, 11.0, 34.9], [0.96, 10.33, 33.69], [3.99, 7.63, 30.93], [1.94, 5.63, 28.51], [2.6, 4.74, 41.26], [-0.5, 4.12, 40.05], [-3.6, 11.0, 38.08], [0.74, 2.87, 36.94], [2.58, 4.72, 34.92], [-0.46, 4.17, 33.1], [-3.86, 8.07, 30.92], [-0.01, 1.19, 31.24], [6.31, 8.5, 41.26], [3.21, 7.87, 40.05], [0.12, 14.76, 38.08], [4.45, 6.62, 36.94], [6.32, 8.52, 34.74], [3.08, 7.83, 33.9], [1.06, 13.24, 31.7], [5.46, 5.58, 28.63]], "relaxed_positions_A": [[-0.09, 5.63, 6.74], [-1.67, 13.16, 8.07], [1.55, 5.61, 8.0], [3.64, 5.62, 8.77], [-1.64, 7.66, 9.1], [-1.62, 11.15, 9.06], [-5.89, 7.63, 9.0], [1.53, 3.6, 9.02], [-0.03, 5.63, 9.65], [3.73, 3.89, 10.32], [-3.97, 7.41, 10.27], [-0.01, 3.69, 10.18], [7.36, 7.58, 10.2], [-0.0, 1.88, 10.96], [1.55, 7.33, 11.56], [1.43, 4.0, 11.59], [6.2, 7.24, 11.71], [-1.46, 11.48, 11.61], [-3.71, 9.39, 11.37], [3.73, 5.66, 11.63], [1.72, 1.89, 12.66], [-1.72, 9.38, 12.66], [1.94, 5.66, 13.02], [5.48, 5.61, 13.05], [0.0, 1.88, 14.04], [0.0, 5.63, 14.11], [-5.17, 7.75, 14.17], [2.26, 3.52, 14.17], [-2.26, 7.75, 14.17], [-2.26, 11.03, 14.17], [3.71, 5.63, 14.77], [0.0, 3.76, 15.47], [7.43, 7.51, 15.47], [3.71, 3.76, 15.47], [-3.71, 7.51, 15.47], [-3.71, 9.39, 16.17], [5.17, 7.27, 16.78], [-2.26, 11.51, 16.78], [2.26, 7.27, 16.78], [2.26, 3.99, 16.78], [0.0, 1.88, 16.84], [0.0, 5.63, 16.9], [-1.99, 9.39, 17.92], [-5.44, 9.39, 17.92], [-1.72, 13.15, 18.3], [1.72, 5.63, 18.3], [-3.71, 9.39, 19.31], [3.71, 5.63, 19.38], [-1.46, 7.75, 19.44], [-1.46, 11.03, 19.44], [-5.97, 7.75, 19.44], [1.46, 3.52, 19.44], [0.0, 5.63, 20.05], [3.71, 3.76, 20.74], [-3.71, 7.51, 20.74], [0.0, 3.76, 20.74], [7.43, 7.51, 20.74], [0.0, 1.88, 21.44], [1.46, 7.27, 22.05], [1.46, 3.99, 22.05], [5.97, 7.27, 22.05], [-1.46, 11.51, 22.05], [-3.71, 9.39, 22.11], [3.71, 5.63, 22.18], [1.79, 1.86, 23.22], [-1.79, 9.38, 23.23], [1.98, 5.63, 23.56], [5.45, 5.63, 23.55], [-0.0, 1.9, 24.53], [0.01, 5.63, 24.79], [-5.16, 7.73, 24.71], [2.22, 3.55, 24.79], [-2.23, 7.74, 24.75], [-2.25, 11.05, 24.78], [3.73, 5.64, 25.06], [-0.02, 3.64, 25.89], [7.36, 7.63, 25.85], [3.69, 3.92, 26.1], [-3.72, 7.35, 26.14], [-3.74, 9.37, 26.76], [5.41, 7.24, 27.37], [-2.01, 11.43, 27.34], [2.0, 7.37, 27.39], [1.95, 3.89, 27.36], [-0.04, 1.88, 27.33], [-1.96, 9.29, 28.23], [-5.49, 9.3, 28.29], [-5.93, 7.3, 30.19], [-0.09, 13.15, 6.74], [-1.67, 5.65, 8.07], [1.55, 13.12, 8.0], [-3.79, 5.62, 8.77], [5.79, 7.66, 9.1], [-1.62, 3.64, 9.06], [1.54, 7.63, 9.0], [1.53, 11.12, 9.02], [-0.03, 13.15, 9.65], [-3.7, 3.89, 10.32], [3.46, 7.41, 10.27], [-0.01, 11.2, 10.18], [-0.07, 7.58, 10.2], [-0.0, 9.4, 10.96], [-5.88, 7.33, 11.56], [1.43, 11.51, 11.59], [-1.23, 7.24, 11.71], [-1.46, 3.97, 11.61], [3.72, 9.39, 11.37], [-3.7, 5.66, 11.63], [1.72, 9.4, 12.66], [-1.72, 1.87, 12.66], [-5.49, 5.66, 13.02], [-1.95, 5.61, 13.05], [0.0, 9.39, 14.04], [0.0, 13.15, 14.11], [2.26, 7.75, 14.17], [2.26, 11.03, 14.17], [5.17, 7.75, 14.17], [-2.26, 3.52, 14.17], [-3.71, 5.63, 14.77], [0.0, 11.27, 15.47], [0.0, 7.51, 15.47], [3.71, 11.27, 15.47], [3.71, 7.51, 15.47], [3.71, 9.39, 16.17], [-2.26, 7.27, 16.78], [-2.26, 3.99, 16.78], [-5.17, 7.27, 16.78], [2.26, 11.51, 16.78], [0.0, 9.39, 16.84], [0.0, 13.15, 16.9], [5.44, 9.39, 17.92], [1.99, 9.39, 17.92], [-1.72, 5.63, 18.3], [1.72, 13.15, 18.3], [3.71, 9.39, 19.31], [-3.71, 5.63, 19.38], [5.97, 7.75, 19.44], [-1.46, 3.52, 19.44], [1.46, 7.75, 19.44], [1.46, 11.03, 19.44], [0.0, 13.15, 20.05], [3.71, 11.27, 20.74], [3.71, 7.51, 20.74], [0.0, 11.27, 20.74], [0.0, 7.51, 20.74], [0.0, 9.39, 21.44], [-5.97, 7.27, 22.05], [1.46, 11.51, 22.05], [-1.46, 7.27, 22.05], [-1.46, 3.99, 22.05], [3.71, 9.39, 22.11], [-3.71, 5.63, 22.18], [1.77, 9.4, 23.2], [-1.78, 1.89, 23.21], [-5.44, 5.66, 23.57], [-1.98, 5.66, 23.57], [0.01, 9.42, 24.52], [-0.01, 13.14, 24.78], [2.24, 7.73, 24.78], [2.25, 11.05, 24.8], [5.17, 7.75, 24.78], [-2.21, 3.53, 24.83], [-3.7, 5.63, 25.08], [0.0, 11.17, 25.9], [0.03, 7.64, 25.86], [3.7, 11.44, 26.13], [3.69, 7.35, 26.12], [3.69, 9.38, 26.85], [-1.83, 7.23, 27.21], [-2.06, 3.99, 27.46], [-5.63, 7.32, 27.16], [2.03, 11.45, 27.39], [0.02, 9.4, 27.31], [5.44, 9.37, 28.31], [1.89, 9.44, 28.46], [3.76, 9.38, 29.92], [-2.31, 9.56, 40.94], [-5.41, 8.94, 39.73], [-1.08, 8.31, 37.76], [-4.17, 7.69, 36.62], [-2.3, 9.51, 34.6], [-5.34, 9.05, 33.68], [0.22, 7.09, 31.52], [-5.41, 5.76, 28.51], [1.4, 13.32, 40.94], [-1.7, 12.69, 39.73], [2.64, 12.07, 37.76], [-0.46, 11.44, 36.62], [1.43, 13.37, 34.65], [-1.79, 12.79, 33.45], [3.76, 10.92, 31.39], [-1.5, 10.15, 31.48], [0.16, 7.06, 40.94], [-2.94, 6.43, 39.73], [1.4, 5.81, 37.76], [-1.7, 5.18, 36.62], [0.08, 7.04, 34.8], [-2.87, 6.24, 33.52], [2.87, 4.13, 31.49], [-2.02, 5.75, 28.67], [3.88, 10.82, 40.94], [0.78, 10.19, 39.73], [5.11, 9.56, 37.76], [2.02, 8.94, 36.62], [3.94, 10.8, 34.76], [0.95, 10.13, 33.57], [4.01, 7.52, 30.97], [1.94, 5.64, 28.53], [2.64, 4.56, 40.94], [-0.46, 3.93, 39.73], [-3.55, 10.81, 37.76], [0.78, 2.68, 36.62], [2.65, 4.59, 34.76], [-0.36, 3.95, 33.24], [-3.93, 7.74, 30.94], [-0.0, 0.91, 31.27], [6.36, 8.31, 40.94], [3.26, 7.69, 39.73], [0.16, 14.57, 37.76], [4.5, 6.43, 36.62], [6.29, 8.3, 34.52], [3.05, 7.66, 33.8], [0.92, 12.85, 31.46], [5.46, 5.55, 28.67]], "largest_force_eV_per_A": 0.243}, "notes_on_the_results": {"warnings": ["Gd₃NbO₇'s bare levels, and so the dipole, are those of its partly filled plane, and may be far from a real surface's. So may the line-up, where the crystals hardly bond.", "The joined cell has rearranged, moving an atom of O in Gd₃NbO₇ by 3.1 Å and an atom of Tm in Tm by 3.7 Å, and another search could end elsewhere.", "The crystals have begun to react or mix, and the values include that. These atoms have lost at least half of their shortest bonds to their own crystal, and are bonded to the other: 1 O of Gd₃NbO₇ (from Gd to Tm).", "In the joined cell, through much of the slab of Tm, some distances between neighbours have changed by about 0.6 Å beyond any strain, so it may no longer have the structure that is named.", "Relaxation hadn't settled in the joined cell (0.24 eV/Å)."]}, "run_times": ["structure search with the learned potential PET-MAD and D3 (224 atoms): 1,139 s on 16 vCPUs (AMD EPYC).", "r²SCAN+rVV10 potentials and edges of a bulk crystal in our DFT code (22 atoms): 8 s on 16 vCPUs (AMD EPYC).", "HSE06 band edges of a bulk crystal in our DFT code (22 atoms): 48 s on 60 vCPUs (AMD EPYC).", "r²SCAN+rVV10 relaxation of a slab in our DFT code, 4 runs (176 to 224 atoms): 1,699 to 15,329 s each on 16 vCPUs (Intel Xeon).", "r²SCAN+rVV10 single point of a slab in our DFT code (224 atoms): 3,511 s on 60 vCPUs (Intel Xeon).", "r²SCAN+rVV10 single point of a slab in our DFT code (176 atoms): 1,501 s on 16 vCPUs (AMD EPYC).", "r²SCAN+rVV10 relaxation of a slab in our DFT code (48 atoms): 82 s on 16 vCPUs (Intel Xeon).", "r²SCAN+rVV10 single point of a slab in our DFT code (48 atoms): 267 s on 16 vCPUs (Intel Xeon)."]}